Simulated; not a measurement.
{"material": "Pmn2₁ Ag₃AsS₄(110) on P4₂/nmc HfO₂(101)", "family": "junctions of semiconductors and insulators", "design": {"substrate": "HfO2 P4_2/nmc", "film": "Ag3AsS4", "fit": 1}, "method": "One abrupt interface between two stoichiometric slabs in vacuum, at 0 K, with the film strained to the substrate. Indices are on the axes of each space group's standard setting. Each crystal was relaxed beforehand in r²SCAN+rVV10 in VASP. The learned potential PET-MAD ranked its faces and endings, and with D3 chose the arrangement, and but for magnetic metals and some other magnets set the film's thinning and inner displacements and each slab's far face, which DFT holds as they are. r²SCAN+rVV10 in our DFT code (PAW, 480 eV, dipole correction) relaxed up to 6 Å on each side of the interface, and the same atoms of each slab alone, for up to three pairs of endings. The values are those of the pair with the highest work of separation less the cost of its two cuts, which is the potential's less what the bare slabs gain in DFT. Band edges are those of the unstrained bulk crystals in HSE06, plus any spin–orbit shift from r²SCAN in VASP, lined up by the atoms' potentials in each slab's middle, and followed to the interface along any field there.", "check_against_measurements": {"summary": "The valence offsets were compared with published measurements on 103 pairs, whatever face was measured, and the conduction offsets on 40, many of them derived from measured gaps. They were 0.91 and 0.93 eV off (root mean square). Half of the valence offsets were within 0.38 eV, but 19 missed by over 1 eV, and the worst by 3.9 eV. Sorted afterwards, those with a face that is said to be made neutral by a partly filled plane, or with a warning of a field, did no better than predicting no change, and those with a gap of over 6 eV were about 1.2 eV off. The work and the dipole are unchecked. About a fifth of the library was added after this comparison: most of its magnets, ordered alloys and semimetals, every crystal of over 24 atoms, and those with Pr, Nd or a noble gas.", "properties": {"valence offset": {"bar": "missed, with a mean error in a change of 0.92 eV, against a bar of 0.35 and 1.76 for predicting no change", "least_change_taken_as_resolved": "0.95 eV"}, "conduction offset": {"bar": "missed, with a mean error in a change of 0.70 eV, against a bar of 0.35 and 1.42 for predicting no change", "least_change_taken_as_resolved": "0.95 eV"}}}, "warnings": ["Nothing tests how far the two crystals would react in time, or whether this interface could be grown. Other faces, endings or oxygen contents can give very different values."], "substrate": {"formula": "HfO2", "space_group": "P4_2/nmc", "lattice_lengths_A": [3.564, 3.564, 5.152], "face": "(101)", "cells_in_the_ending": 1, "outer_planes_before_relaxing": "O₂, Hf₂ at 0.9 Å, O₂ at 1.6 Å, O₂ at 3.1 Å", "on_the_relaxed_bare_face": "each element's outermost atom lies at a depth of 0.0 Å for O and 0.8 Å for Hf", "hse06_gap_eV": 6.3, "r2scan_rvv10_gap_without_spin_orbit_coupling_eV": 5.16, "spin_orbit_coupling_included": true, "bare_ionisation_energy_eV": 8.32, "bare_electron_affinity_eV": 2.02}, "film": {"formula": "Ag3AsS4", "space_group": "Pmn2_1", "lattice_lengths_A": [7.725, 6.966, 6.558], "face": "(110)", "cells_in_the_ending": 1, "outer_planes_before_relaxing": "AgS, AgS at 0.4 Å, Ag at 0.9 Å, S at 1.4 Å", "on_the_relaxed_bare_face": "each element's outermost atom lies at a depth of 0.0 Å for S, 0.7 Å for Ag and 1.6 Å for As", "note": "The lattice lengths are the unstrained crystal's, and the bare levels the strained film's.", "hse06_gap_eV": 1.59, "r2scan_rvv10_gap_without_spin_orbit_coupling_eV": 0.87, "spin_orbit_coupling_included": true, "bare_ionisation_energy_eV": 6.11, "bare_electron_affinity_eV": 4.52}, "fit": "1 cell of Ag₃AsS₄(110) on 3 of HfO₂(101), with [001] along [10-1], in 67.0 Å² and 206 atoms; the film is strained by +2.8% and −4.5% in the plane and +0.4% along its normal", "values": {"valence_offset_eV": 2.07, "conduction_offset_eV": -2.65, "work_of_separation_J_per_m2": 0.49, "shortest_distance_across_A": 2.33, "interface_dipole_eV": -0.15, "alignment": "straddling (type I), with the lower conduction edge in Ag₃AsS₄ and the higher valence edge in Ag₃AsS₄"}, "standard_errors": {}, "definitions": {"valence_offset_eV": "The film's valence edge less the substrate's.", "conduction_offset_eV": "The film's conduction edge less the substrate's.", "work_of_separation_J_per_m2": "The energy to part the interface into two relaxed slabs, with the film still strained.", "shortest_distance_across_A": "The shortest distance between an atom of the substrate and one of the film.", "interface_dipole_eV": "How far joining raises the film's levels against the substrate's, from where a common vacuum level puts them."}, "search": ["the learned potential PET-MAD, with D3's dispersion, relaxed 32 placings, and has a work of separation of 0.46 J/m² for this one", "HfO₂ ends, before relaxing and in one cell of its face, in O₂, Hf₂ at 0.9 Å, O₂ at 1.6 Å, O₂ at 3.1 Å", "Ag₃AsS₄ ends, before relaxing and in one cell of its face, in AgS, AgS at 0.4 Å, Ag at 0.9 Å, S at 1.4 Å"], "other_endings": [], "bonding": "shortest distance across 2.33 Å (Ag–O, the film's atom first); contacts within 1.17 times their covalent radii and 0.7 Å of both atoms' shortest: Ag–O 3.0 per nm² at 2.33–2.34 Å, S–Hf 3.0 per nm² at 2.80–2.96 Å, Ag–Hf 1.5 per nm² at 3.41 Å", "structure": {"cell_A": [[0.0, 6.265, 0.0], [-10.693, 0.0, 0.0], [0.0, 0.0, 60.48]], "symbols": "O O Hf Hf O O O O Hf Hf O O O O Hf Hf O O O O Hf Hf O O O O Hf Hf O O O O Hf Hf O O O O Hf Hf O O O O Hf Hf O O O O Hf Hf O O O O Hf Hf O O O O Hf Hf O O O O Hf Hf O O O O Hf Hf O O O O Hf Hf O O O O Hf Hf O O O O Hf Hf O O O O Hf Hf O O O O Hf Hf O O O O Hf Hf O O O O Hf Hf O O O O Hf Hf O O Ag S S Ag Ag S S As As S S Ag Ag S S Ag Ag S S Ag Ag S S As As S S Ag Ag S S Ag Ag S S Ag Ag S S As As S S Ag Ag S S Ag Ag S S Ag Ag S S As As S S Ag Ag S S Ag Ag S S Ag Ag S S As As S S Ag Ag S S Ag", "substrate_atoms": 126, "positions_from_the_learned_potential_A": [[-5.36, 5.68, 7.27], [-7.13, 2.24, 7.47], [-7.12, 4.52, 8.2], [-5.35, 1.3, 8.1], [-5.34, 3.64, 8.78], [-7.13, 0.11, 9.02], [-5.35, 1.51, 10.17], [-7.13, 4.26, 10.43], [-7.13, 0.28, 11.07], [-5.35, 3.38, 11.03], [-5.35, 5.68, 11.65], [-7.13, 2.15, 11.92], [-5.35, 3.57, 13.11], [-7.13, 0.02, 13.39], [-7.13, 2.3, 13.98], [-5.35, 5.43, 13.98], [-5.35, 1.45, 14.58], [-7.13, 4.17, 14.86], [-5.35, 5.59, 16.04], [-7.13, 2.05, 16.32], [-7.13, 4.33, 16.92], [-5.35, 1.2, 16.92], [-5.35, 3.47, 17.51], [-7.13, 6.2, 17.79], [-5.35, 1.36, 18.97], [-7.13, 4.08, 19.26], [-7.13, 0.09, 19.85], [-5.35, 3.22, 19.85], [-5.35, 5.5, 20.44], [-7.13, 1.96, 20.72], [-5.35, 3.38, 21.91], [-7.13, 6.14, 22.23], [-7.08, 2.11, 22.81], [-5.34, 5.26, 22.82], [-5.27, 1.28, 23.42], [-7.1, 3.99, 23.66], [-5.45, 5.5, 24.9], [-7.04, 1.8, 25.12], [-7.17, 4.22, 25.69], [-5.2, 1.09, 25.76], [-5.36, 3.37, 26.37], [-7.51, 6.0, 26.66], [-1.8, 5.68, 7.27], [-3.56, 2.24, 7.47], [-3.55, 4.52, 8.2], [-1.79, 1.3, 8.1], [-1.78, 3.64, 8.78], [-3.57, 0.11, 9.02], [-1.79, 1.51, 10.17], [-3.56, 4.26, 10.43], [-3.56, 0.28, 11.07], [-1.78, 3.38, 11.03], [-1.78, 5.68, 11.65], [-3.56, 2.15, 11.92], [-1.78, 3.57, 13.11], [-3.56, 0.02, 13.39], [-3.56, 2.3, 13.98], [-1.78, 5.43, 13.98], [-1.78, 1.45, 14.58], [-3.56, 4.17, 14.86], [-1.78, 5.59, 16.04], [-3.56, 2.05, 16.32], [-3.56, 4.33, 16.92], [-1.78, 1.2, 16.92], [-1.78, 3.47, 17.51], [-3.56, 6.2, 17.79], [-1.78, 1.36, 18.97], [-3.56, 4.08, 19.26], [-3.56, 0.09, 19.85], [-1.78, 3.22, 19.85], [-1.78, 5.5, 20.44], [-3.56, 1.96, 20.72], [-1.83, 3.37, 21.92], [-3.57, 6.09, 22.17], [-3.55, 2.16, 22.78], [-1.78, 5.26, 22.72], [-1.8, 1.22, 23.4], [-3.65, 4.03, 23.69], [-1.77, 5.34, 24.77], [-3.47, 1.98, 25.19], [-3.55, 4.2, 25.74], [-1.73, 0.85, 25.69], [-1.75, 3.47, 26.57], [-3.49, 6.08, 26.53], [-8.93, 5.68, 7.27], [-10.69, 2.24, 7.47], [-10.68, 4.52, 8.2], [-8.92, 1.3, 8.1], [-8.91, 3.64, 8.78], [-0.01, 0.11, 9.02], [-8.91, 1.51, 10.17], [-10.69, 4.26, 10.43], [-10.69, 0.28, 11.07], [-8.91, 3.38, 11.03], [-8.91, 5.68, 11.65], [-10.69, 2.15, 11.92], [-8.91, 3.57, 13.11], [0.0, 0.02, 13.39], [0.0, 2.3, 13.98], [-8.91, 5.43, 13.98], [-8.91, 1.45, 14.58], [0.0, 4.17, 14.86], [-8.91, 5.59, 16.04], [0.0, 2.05, 16.32], [0.0, 4.33, 16.92], [-8.91, 1.2, 16.92], [-8.91, 3.47, 17.51], [0.0, 6.2, 17.79], [-8.91, 1.36, 18.97], [0.0, 4.08, 19.26], [0.0, 0.09, 19.85], [-8.91, 3.22, 19.85], [-8.91, 5.5, 20.44], [0.0, 1.96, 20.72], [-8.89, 3.36, 21.91], [-10.68, 6.13, 22.18], [-0.01, 2.12, 22.81], [-8.91, 5.22, 22.73], [-8.91, 1.32, 23.47], [-0.02, 3.99, 23.61], [-8.97, 5.38, 24.74], [-0.09, 1.94, 25.1], [-10.68, 4.18, 25.67], [-8.91, 1.0, 25.61], [-8.91, 3.19, 26.2], [-0.03, 6.1, 26.53], [-9.27, 6.18, 52.52], [-10.09, 3.94, 53.21], [-7.11, 1.08, 52.69], [-7.96, 3.41, 52.12], [-2.86, 6.16, 51.24], [-2.7, 3.89, 52.14], [-0.7, 1.07, 51.69], [-0.69, 3.25, 51.6], [-6.57, 0.45, 50.68], [-6.46, 4.54, 50.55], [-4.58, 1.27, 50.25], [-4.05, 3.77, 50.06], [-10.19, 0.09, 49.58], [-0.15, 3.93, 49.54], [-8.01, 1.25, 49.23], [-8.36, 3.86, 48.98], [-3.61, 0.59, 48.03], [-3.98, 4.29, 47.63], [-1.11, 0.82, 47.63], [-1.75, 3.22, 47.59], [-7.51, 0.11, 47.1], [-7.43, 3.95, 46.52], [-5.32, 1.16, 46.24], [-5.34, 3.33, 46.19], [-0.55, 0.2, 45.59], [-0.59, 4.29, 45.53], [-9.16, 0.82, 45.25], [-9.08, 3.25, 44.68], [-4.13, 0.1, 44.18], [-4.78, 3.94, 44.15], [-1.88, 1.16, 44.14], [-2.28, 3.74, 43.74], [-8.4, 0.59, 42.83], [-8.78, 4.29, 42.44], [-5.91, 0.82, 42.44], [-6.54, 3.22, 42.4], [-1.61, 0.11, 41.9], [-1.53, 3.95, 41.33], [-10.11, 1.16, 41.04], [-10.13, 3.33, 40.99], [-5.35, 0.2, 40.4], [-5.39, 4.29, 40.34], [-3.26, 0.82, 40.06], [-3.18, 3.25, 39.49], [-8.92, 0.1, 38.99], [-9.57, 3.94, 38.96], [-6.68, 1.16, 38.94], [-7.08, 3.74, 38.54], [-2.51, 0.59, 37.64], [-2.88, 4.29, 37.24], [-0.01, 0.82, 37.24], [-0.65, 3.22, 37.2], [-6.41, 0.11, 36.71], [-6.32, 3.95, 36.14], [-4.22, 1.16, 35.85], [-4.24, 3.33, 35.8], [-10.15, 0.2, 35.21], [-10.18, 4.29, 35.15], [-8.06, 0.82, 34.86], [-7.97, 3.25, 34.29], [-3.02, 0.1, 33.8], [-3.68, 3.94, 33.76], [-0.78, 1.16, 33.75], [-1.23, 3.75, 33.43], [-7.02, 0.78, 32.43], [-7.64, 4.43, 32.19], [-4.56, 0.97, 31.87], [-5.41, 3.36, 31.84], [-0.58, 0.28, 31.38], [-0.51, 4.03, 31.04], [-8.95, 1.28, 30.84], [-9.1, 3.47, 30.81], [-3.99, 0.35, 29.82], [-4.02, 4.42, 29.8], [-1.97, 0.93, 29.33], [-1.83, 3.48, 28.87], [-7.7, 0.2, 28.99], [-8.66, 4.14, 28.82], [-5.48, 1.28, 28.49], [-6.25, 3.75, 28.97]], "relaxed_positions_A": [[-5.36, 5.68, 7.27], [-7.13, 2.24, 7.47], [-7.12, 4.52, 8.2], [-5.35, 1.3, 8.1], [-5.34, 3.64, 8.78], [-7.13, 0.11, 9.02], [-5.35, 1.51, 10.17], [-7.13, 4.26, 10.43], [-7.13, 0.28, 11.07], [-5.35, 3.38, 11.03], [-5.35, 5.68, 11.65], [-7.13, 2.15, 11.92], [-5.35, 3.57, 13.11], [-7.13, 0.02, 13.39], [-7.13, 2.3, 13.98], [-5.35, 5.43, 13.98], [-5.35, 1.45, 14.58], [-7.13, 4.17, 14.86], [-5.35, 5.59, 16.04], [-7.13, 2.05, 16.32], [-7.13, 4.33, 16.92], [-5.35, 1.2, 16.92], [-5.35, 3.47, 17.51], [-7.13, 6.2, 17.79], [-5.35, 1.36, 18.97], [-7.13, 4.08, 19.26], [-7.13, 0.09, 19.85], [-5.35, 3.22, 19.85], [-5.35, 5.5, 20.44], [-7.13, 1.96, 20.72], [-5.36, 3.39, 21.92], [-7.12, 6.15, 22.25], [-7.08, 2.09, 22.82], [-5.33, 5.24, 22.82], [-5.25, 1.32, 23.47], [-7.13, 3.97, 23.67], [-5.46, 5.48, 24.89], [-7.04, 1.77, 25.17], [-7.16, 4.16, 25.68], [-5.12, 1.09, 25.69], [-5.31, 3.31, 26.3], [-7.58, 5.91, 26.65], [-1.8, 5.68, 7.27], [-3.56, 2.24, 7.47], [-3.55, 4.52, 8.2], [-1.79, 1.3, 8.1], [-1.78, 3.64, 8.78], [-3.57, 0.11, 9.02], [-1.79, 1.51, 10.17], [-3.56, 4.26, 10.43], [-3.56, 0.28, 11.07], [-1.78, 3.38, 11.03], [-1.78, 5.68, 11.65], [-3.56, 2.15, 11.92], [-1.78, 3.57, 13.11], [-3.56, 0.02, 13.39], [-3.56, 2.3, 13.98], [-1.78, 5.43, 13.98], [-1.78, 1.45, 14.58], [-3.56, 4.17, 14.86], [-1.78, 5.59, 16.04], [-3.56, 2.05, 16.32], [-3.56, 4.33, 16.92], [-1.78, 1.2, 16.92], [-1.78, 3.47, 17.51], [-3.56, 6.2, 17.79], [-1.78, 1.36, 18.97], [-3.56, 4.08, 19.26], [-3.56, 0.09, 19.85], [-1.78, 3.22, 19.85], [-1.78, 5.5, 20.44], [-3.56, 1.96, 20.72], [-1.84, 3.42, 21.89], [-3.61, 6.06, 22.16], [-3.5, 2.17, 22.76], [-1.78, 5.31, 22.77], [-1.79, 1.18, 23.07], [-3.59, 4.04, 23.71], [-1.75, 5.48, 24.86], [-3.33, 1.92, 25.16], [-3.52, 4.18, 25.74], [-1.69, 0.81, 26.12], [-1.75, 3.46, 26.61], [-3.56, 6.05, 26.59], [-8.93, 5.68, 7.27], [-10.69, 2.24, 7.47], [-10.68, 4.52, 8.2], [-8.92, 1.3, 8.1], [-8.91, 3.64, 8.78], [-0.01, 0.11, 9.02], [-8.91, 1.51, 10.17], [-10.69, 4.26, 10.43], [-10.69, 0.28, 11.07], [-8.91, 3.38, 11.03], [-8.91, 5.68, 11.65], [-10.69, 2.15, 11.92], [-8.91, 3.57, 13.11], [0.0, 0.02, 13.39], [0.0, 2.3, 13.98], [-8.91, 5.43, 13.98], [-8.91, 1.45, 14.58], [0.0, 4.17, 14.86], [-8.91, 5.59, 16.04], [0.0, 2.05, 16.32], [0.0, 4.33, 16.92], [-8.91, 1.2, 16.92], [-8.91, 3.47, 17.51], [0.0, 6.2, 17.79], [-8.91, 1.36, 18.97], [0.0, 4.08, 19.26], [0.0, 0.09, 19.85], [-8.91, 3.22, 19.85], [-8.91, 5.5, 20.44], [0.0, 1.96, 20.72], [-8.91, 3.35, 21.91], [-10.64, 6.08, 22.17], [-0.03, 2.1, 22.8], [-8.9, 5.2, 22.73], [-8.91, 1.32, 23.49], [-0.11, 3.96, 23.64], [-9.04, 5.36, 24.73], [-0.21, 1.81, 25.1], [-10.69, 4.16, 25.67], [-8.92, 0.97, 25.61], [-8.96, 3.14, 26.14], [0.04, 6.04, 26.66], [-9.2, 6.17, 52.46], [-10.02, 3.93, 53.15], [-7.03, 1.07, 52.62], [-7.89, 3.39, 52.05], [-2.78, 6.14, 51.17], [-2.62, 3.87, 52.07], [-0.62, 1.05, 51.62], [-0.61, 3.24, 51.53], [-6.5, 0.43, 50.61], [-6.39, 4.52, 50.49], [-4.51, 1.25, 50.18], [-3.97, 3.76, 50.0], [-10.11, 0.08, 49.51], [-0.08, 3.91, 49.47], [-7.94, 1.23, 49.16], [-8.29, 3.84, 48.91], [-3.53, 0.58, 47.96], [-3.91, 4.27, 47.56], [-1.04, 0.8, 47.56], [-1.67, 3.2, 47.52], [-7.43, 0.09, 47.03], [-7.35, 3.94, 46.45], [-5.24, 1.14, 46.17], [-5.26, 3.32, 46.12], [-0.48, 0.18, 45.53], [-0.52, 4.28, 45.47], [-9.09, 0.8, 45.18], [-9.0, 3.23, 44.61], [-4.05, 0.08, 44.11], [-4.7, 3.93, 44.08], [-1.81, 1.14, 44.07], [-2.21, 3.72, 43.67], [-8.33, 0.58, 42.76], [-8.7, 4.27, 42.37], [-5.83, 0.8, 42.37], [-6.47, 3.2, 42.33], [-1.54, 0.09, 41.83], [-1.45, 3.94, 41.26], [-10.04, 1.14, 40.98], [-10.06, 3.32, 40.92], [-5.27, 0.18, 40.33], [-5.31, 4.28, 40.27], [-3.19, 0.8, 39.99], [-3.1, 3.23, 39.42], [-8.85, 0.08, 38.92], [-9.5, 3.93, 38.89], [-6.6, 1.14, 38.88], [-7.0, 3.72, 38.48], [-2.43, 0.58, 37.57], [-2.81, 4.27, 37.18], [0.06, 0.8, 37.17], [-0.57, 3.2, 37.13], [-6.33, 0.09, 36.64], [-6.25, 3.94, 36.07], [-4.14, 1.14, 35.78], [-4.16, 3.32, 35.73], [-10.07, 0.18, 35.14], [-10.11, 4.28, 35.08], [-7.98, 0.8, 34.79], [-7.9, 3.23, 34.22], [-2.95, 0.08, 33.73], [-3.6, 3.93, 33.69], [-0.71, 1.14, 33.68], [-1.17, 3.73, 33.4], [-6.83, 0.79, 32.41], [-7.58, 4.44, 32.12], [-4.37, 1.02, 31.74], [-5.36, 3.37, 31.84], [-0.49, 0.3, 31.22], [-0.45, 4.02, 31.04], [-8.83, 1.26, 30.87], [-9.03, 3.44, 30.77], [-3.95, 0.35, 29.67], [-3.99, 4.43, 29.72], [-1.89, 0.91, 29.08], [-1.75, 3.52, 28.94], [-7.78, 0.17, 28.92], [-8.64, 4.06, 28.76], [-5.52, 1.26, 28.45], [-6.22, 3.74, 28.93]], "largest_force_eV_per_A": 0.065}, "run_times": ["structure search with the learned potential PET-MAD and D3 (206 atoms): 690 s on 16 vCPUs (AMD EPYC).", "r²SCAN+rVV10 potentials and edges of a bulk crystal in our DFT code, 2 runs (6 to 16 atoms): 4 to 13 s each on 16 vCPUs (AMD EPYC).", "HSE06 band edges of a bulk crystal in our DFT code, 2 runs (6 to 16 atoms): 7 to 12 s each on 16 vCPUs (AMD EPYC, Intel Xeon).", "r²SCAN+rVV10 relaxation of a slab in our DFT code, 3 runs (80 to 206 atoms): 147 to 1,924 s each on 16 vCPUs (Intel Xeon).", "r²SCAN+rVV10 single point of a slab in our DFT code, 3 runs (80 to 206 atoms): 65 to 523 s each on 16 vCPUs (AMD EPYC, Intel Xeon)."]}